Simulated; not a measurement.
{"reaction": "Ir(Me-amd)(CO)2 + H → Ir(CH3NC(CH3)NCH2)(CO)2 + H2", "what": "Abstraction in the gas: H takes H from C.", "abbreviations": {"Me-amd": "N,N'-dimethylacetamidinate, C4H9N2"}, "about": "One reaction of two uncharged molecules in the gas. The first is a precursor for atomic layer or chemical vapour deposition, a fragment of one or the product of its earlier exchanges, and the other a co-reactant, etchant, by-product or radical that it may meet. Such reactions run where doses overlap, and are only analogues of those on a surface. The reaction was listed by rule, so the same pair may react faster in another way, and its molecules may never have been made. Each is taken as a monomer, though some, such as BH3 and many of Al's, dimerise. Formulas show which atoms are joined, and no multiple bonds.", "method": {"program": "PySCF 2.15.1, in Gaussian basis sets with density fitting. Elements beyond Kr have scalar-relativistic core potentials, and lighter ones no relativity.", "search": "The learned potential OrbMol-v2 searched each molecule's shapes, conformers and spins. It sought the path from random guesses with the bonds half made, and by drawing the free molecules together, and followed each saddle down on both sides. Isomers of one complex are taken to interconvert freely.", "structures": "The lowest few forms of each molecule and the lowest path's saddles were relaxed in ωB97X-D3(BJ), in def2-TZVP with def2-SVP on C and H. So were that path's intermediates, and the reactants' complex and the deepest one where the potential binds them by over 34 kJ/mol, in one whole spin. That functional also gave the harmonic vibrations (by finite differences), the dipoles, the Mayer bond orders and the Hirshfeld charges, whose free atoms are spherical, spin-restricted Hartree–Fock ones.", "energies": "Single points on those structures in def2-TZVPD, with no counterpoise correction. ωB97M-V is the main method, and each molecule has the spin that is lowest in it. Open shells are unrestricted, and so is a singlet saddle, pair's complex or molecule with a partly filled d shell, where ωB97X-D3(BJ) finds that lower. Those states were tested for stability only in that functional, from which the others start. The d⁰ molecules of Cr, Ru and Os were tested too, unless a doubt says otherwise, but are taken as open shells only where all four functionals prefer that by 8 kJ/mol or more, since exact exchange favours it. Other singlet molecules are restricted and untested. r²SCAN has no exact exchange, and usually puts barriers too low. Spin–orbit coupling is left out, but for the levels of free O, OH and halogen atoms, which are from separate first-order PBE0 runs in our DFT code.", "thermal_terms": "Ideal gases at 1 bar, of rigid rotors with unscaled harmonic vibrations, each in one conformer. The entropy of modes under about 100 cm⁻¹ is damped by Grimme's formula. All the methods share these terms.", "rates": "Transition-state theory from the free reactants over each saddle, with Eckart's tunnelling. That is in series with their meeting, as hard spheres 5 Å across, and with the products' parting, by detailed balance with such a meeting (or for a single product, with its falling apart at kT/h). They're forward rates, in the limit of high pressure, with any complex in a steady state. An error of 10 kJ/mol changes one eightfold at 300 °C. The shared entropies' error can be tenfold too, and isn't in the spread."}, "known_errors": ["Against measurements on small molecules, ωB97M-V missed three of our five marks. Its reaction enthalpies are off by 7 kJ/mol on average (8%) in 27 cases with no transition metal, which passed, and by 20 (24%) in 14 with one, which missed. Its 16 rates of abstraction are off threefold on average, which passed. Its 12 other rates are off twentyfold, and their changes between like cases by 106%, which missed. The worst are its only two of transition metals: Ti(NMe2)4 with NH3 is ten million times too slow, for no known reason, and Fe(CO)4 with H2, which changes spin, 20,000 times too fast. Its 20 activation energies are off by 7 kJ/mol (42%), which missed. In that order CCSD(T), which lacks that Ti case, is off by 6%, 16%, elevenfold, eightfold and 21%. Four more cases have no calculated rate. Nearly all the rates are of silanes and germanes, and none is of Mo, W, Ru, Rh or Ir, nor of an exchange between centres, a silylation, an addition to an oxo or a transfer of O.", "In 47 random cases with a rate, most of them small, a separate search from other random starts gave one over ten times higher in 1 (2%), by 300,000 times, and over ten times lower in 2.", "DFT refines only the potential's lowest saddle for a stage, unless that fails. "], "molecules": {"Ir(Me-amd)(CO)2": {"spin": "singlet", "reacting_bonds": ["C–H 1.10 Å, order 0.95"], "charges_e": ["Ir +0.06", "C -0.07"], "dipole_D": 4.9, "symmetry_number": 1}, "H": {"spin": "doublet", "dipole_D": 0.0, "symmetry_number": 1}, "Ir(CH3NC(CH3)NCH2)(CO)2": {"search": "This form is from a further search, which started from a like molecule's form. It's 3 kJ/mol under the first search's in ωB97M-V, from which the path was sought.", "spin": "doublet", "charges_e": ["Ir +0.07"], "dipole_D": 4.16, "symmetry_number": 1}, "H2": {"spin": "singlet", "reacting_bonds": ["H–H 0.76 Å, order 1.00"], "dipole_D": 0.0, "symmetry_number": 2}}, "reaction_enthalpy_at_298_K_kJ_mol": {"ωB97M-V": -70.3, "PW6B95-D3(BJ)": -80.4, "PBE0-D3(BJ)": -70.5, "r²SCAN-D4": -89.4, "range": "19.1 kJ/mol, 25% of their mean size", "signs": "agree"}, "of_which_zero_point_kJ_mol": -8.8, "reaction_entropy_at_298_K_J_mol_K": 8.7, "ωB97M-V_reaction_free_energy_at_1_bar_kJ_mol": {"100 °C": -74.1, "200 °C": -76.1, "300 °C": -78.3, "400 °C": -80.8}, "paths": [{"whole_spin": "doublet", "tries": 208, "path": "The lowest found. A lower one may exist.", "stages": [{"saddle_between": "the reactants' complex and the products' complex, by descents on the potential, whose saddle is like this one", "imaginary_mode_cm-1": "1314i", "enthalpy_over_the_free_reactants_at_298_K_kJ_mol": {"ωB97M-V": 13.4, "PW6B95-D3(BJ)": 1.6, "PBE0-D3(BJ)": -2.0, "r²SCAN-D4": -18.8, "range": "32.2 kJ/mol, 360% of their mean size", "signs": "differ"}, "of_which_zero_point_kJ_mol": -5.6, "entropy_at_298_K_J_mol_K": -96.0, "parting": ["C–H 1.26 Å, order 0.62"], "forming": ["H–H 1.06 Å, order 0.36"], "charge_on_the_first_reactants_atoms_e": 0.06, "spin_on_them": 0.48, "structure_Å": "Ir 0.00 0.00 0.00; C -1.48 -1.73 2.36; H -1.59 -1.69 3.46; H -1.13 -2.92 2.15; H -2.45 -1.65 1.86; N -0.53 -0.83 1.84; C 0.67 -0.61 2.38; C 1.11 -1.15 3.70; H 2.12 -0.82 3.97; H 1.10 -2.25 3.67; H 0.41 -0.84 4.49; N 1.39 0.14 1.55; C 2.76 0.54 1.75; H 2.99 1.37 1.07; H 2.95 0.89 2.78; H 3.47 -0.29 1.53; C -1.48 -0.35 -1.06; O -2.41 -0.59 -1.69; C 0.86 0.84 -1.41; O 1.43 1.36 -2.26; H -0.77 -3.91 1.99"}], "lowest_complexes_found": [{"what": "the reactants' complex", "enthalpy_over_the_free_reactants_at_298_K_kJ_mol": {"ωB97M-V": -140.4, "PW6B95-D3(BJ)": -132.2, "PBE0-D3(BJ)": -137.4, "r²SCAN-D4": -148.3, "range": "16.1 kJ/mol, 12% of their mean size", "signs": "agree"}, "entropy_at_298_K_J_mol_K": -104.7, "parting": ["C–H 1.11 Å, order 0.95"], "forming": ["H–H 3.43 Å, order 0.00"], "other_bonds_between_the_two": ["Ir–H 1.63 Å, order 0.86"], "charge_on_the_first_reactants_atoms_e": 0.07, "spin_on_them": 0.86}]}], "rates": {"°C": [100, 200, 300, 400], "log10_rate_constant_cm3_per_molecule_and_s": {"ωB97M-V": [-12.8, -12.4, -12.1, -11.8], "PW6B95-D3(BJ)": [-11.4, -11.2, -11.1, -10.9], "PBE0-D3(BJ)": [-11.0, -10.9, -10.8, -10.7], "r²SCAN-D4": [-9.0, -9.2, -9.4, -9.5], "range": [3.8, 3.2, 2.7, 2.3]}, "ωB97M-V_log10_chance_per_collision": [-4.2, -3.8, -3.5, -3.3], "ωB97M-V_limited_at_300_°C_by": "a saddle", "ωB97M-V_tunnelling_factor_at_the_highest_saddle": [2.8, 1.9, 1.6, 1.4]}, "run_times": ["search over shapes, conformers and spins, with the learned potential OrbMol-v2, 3 runs (2 to 20 atoms): 12 to 117 s each on 4 vCPUs (AMD EPYC, Intel Xeon).", "ωB97X-D3(BJ) relaxations and vibrations, and single points in four functionals, in PySCF, 2 runs (19 to 20 atoms): 1,633 to 2,813 s each on 16 vCPUs (AMD EPYC).", "ωB97X-D3(BJ) relaxations and vibrations, and single points in four functionals, in PySCF, 2 runs (1 to 2 atoms): 3 to 8 s each on 4 vCPUs (AMD EPYC).", "ωB97X-D3(BJ) relaxations and vibrations, and single points in four functionals, in PySCF (19 atoms): 4,396 s on 8 vCPUs (AMD EPYC).", "search for a reaction's path, with the learned potential OrbMol-v2, 2 runs (21 atoms): 633 to 764 s each on 16 vCPUs (AMD EPYC).", "ωB97X-D3(BJ) saddle search and vibrations, and single points in four functionals, in PySCF (21 atoms): 1,894 s on 16 vCPUs (AMD EPYC).", "ωB97X-D3(BJ) relaxation of a complex, its vibrations, and single points in four functionals, in PySCF (21 atoms): 2,658 s on 16 vCPUs (Intel Xeon)."]}